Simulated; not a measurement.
{"formula": "Ti2PdP2", "space_group": "P6_3/mmc", "property": "orbital make-up of the electronic states", "method": {"name": "r²SCAN, with Löwdin's projections of the states", "program": "our DFT code", "known_error": "In our tests on 61 crystals, our DFT code and VASP agreed within 0.05 eV on a centre and 1 point on a share nine times in ten, but another choice of orbitals often changes a share by 10 to 60% of itself, and typically moves a centre by 0.1 eV, or by 0.3 for an early metal's d and 0.7 for a metal's p."}, "notes": ["Our DFT code projects the states on free atoms' orbitals, made orthogonal by Löwdin's method, and our own script averages over energy, so counts and shares are approximate.", "A shell's centre is the mean energy of the middle 80% of its filled states, over all its element's atoms, and its marks are the means around their 10% and 90% points. Its count includes its share of the bonds, so a formally empty shell has one too.", "Energies are from the Fermi level, and states are counted down to −12 eV, or −17 for Ti 3d and P 3p. A shell may have gaps between its marks, so its centre is a mean and needn't be a level. Weight in a distant band can pull a mark far out, and the centre too.", "Densities of states are of both spins, and are converged to about 5%, except beside narrow peaks and in dips. Those at the Fermi level are averaged over about 0.1 eV, so beside a steep edge they take in its tail.", "The rest of the states lies in shells that aren't named, such as most elements' outer s, or in no orbital, as between the atoms. Most metals' empty p shells aren't projected on, so their neighbours' counts and shares take in part of that weight."], "values": {"filled_shells": {"Ti 3d": {"electrons_per_atom": 3.0, "centre_eV": -2.33, "lower_mark_eV": -6.3, "upper_mark_eV": -0.5}, "Pd 4d": {"electrons_per_atom": 9.0, "centre_eV": -4.91, "lower_mark_eV": -7.0, "upper_mark_eV": -2.2}, "P 3p": {"electrons_per_atom": 3.9, "centre_eV": -4.43, "lower_mark_eV": -7.0, "upper_mark_eV": -1.6}}, "states_at_the_fermi_level_per_eV_per_atom": 0.3, "mean_states_per_eV_per_atom_in_ranges_from_the_fermi_level": {"−1.5 to 0 eV": 0.51, "−0.3 to 0 eV": 0.22, "0 to 0.3 eV": 0.49, "0 to 1.5 eV": 1.06}, "shares_at_the_fermi_level_percent": {"Ti 3d": 85, "Pd 4d": 6, "P 3p": 5, "the rest": 5}, "states_at_the_fermi_level_per_eV_per_atom_of_its_element": {"Ti 3d": 0.64, "Pd 4d": 0.085, "P 3p": 0.036}}, "structure": {"cell": {"a": 3.844, "c": 12.057}, "sites": [["Ti", "4f", "1/3", "2/3", 0.6001], ["Pd", "2b", 0, 0, 0.25], ["P", "2a", 0, 0, 0], ["P", "2c", "1/3", "2/3", 0.25]], "relaxed_in": "r²SCAN", "starting_structure": "a guess, made by putting other elements into a known structure and scaling its cell"}, "ground_state": {"method": "r²SCAN", "program": "our DFT code", "energy_above_hull_meV_per_atom": 172, "magnetic_order": "none"}, "notes_on_the_results": {"notes": ["Within 1.5 eV of the Fermi level the density of states, per eV and atom and averaged over about 0.1 eV, is highest (2.00) at +1.10 eV. It stays above half of that from +0.58 to +1.28 eV. Within 1.5 eV of the Fermi level it is lowest (0.20) at −0.20 eV."]}, "run_times": {"this_property": ["Our DFT code, r²SCAN single point with density of states (10 atoms, 363 k-points, 2,400-point k-mesh for the density of states): 9 s on 16 vCPUs (AMD EPYC)."]}}